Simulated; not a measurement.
{"formula": "Fr2Hg3Cl8", "space_group": "Cm", "property": "relaxed structure and formation energy", "method": {"name": "r²SCAN+rVV10", "program": "dft", "known_error": "On compounds with a large volume per atom in our tests, it missed measured formation enthalpies by 0.06 eV per atom and volumes by 1.7% on average."}, "notes": ["The values with spin–orbit coupling rest on a further run, with no atom moved. All the others leave it out.", "The hull is built from a list of measured and predicted phases of these elements, in the same method. Most of those were relaxed by a learned potential and then loosely by DFT, which in a few left the potential's cell as it was.", "A label such as Hg1 counts that element's sites, in the structure's order.", "The formation energy is relative to bcc Fr (a calculated form, as the solid has never been made), solid Hg and Cl₂ molecules.", "Nearly all the compounds of Fr from which the hull is built are copies of like elements' compounds, so a missing competing phase is likelier than usual.", "Francium has no stable isotope, so this crystal is radioactive.", "The gap of a halide in r²SCAN+rVV10 is typically 25 to 35% too narrow, by our tests."], "caution": "Some of these results are doubtful; see the notes after them.", "values": {"formation_energy_eV_per_atom": -1.282, "energy_above_hull_meV_per_atom": 56, "band_gap_eV": 2.69, "gap_is_direct": true, "least_direct_gap_eV": 2.69, "density_g_per_cm3": 5.39, "volume_Å3_per_atom": 31.55, "magnetic_order": "none", "formation_energy_with_spin_orbit_eV_per_atom": -1.28, "band_gap_with_spin_orbit_eV": 2.66, "least_direct_gap_with_spin_orbit_eV": 2.66, "dimensions_of_bonding": 3, "is_polar": true, "nearest_neighbours_Å": {"Hg–Cl": 2.36, "Fr–Cl": 3.49}, "neighbours": {"Fr": "10 Cl at 3.49 to 4.09 Å [1 more Cl at 4.51 Å]", "Hg1": "4 Cl (2 at 2.36 and 2 at 2.74 Å, the nearest two 145° apart) [HgCl₄, with angles of 91, 96, 108 and 145°]", "Hg2": "4 Cl (3 at 2.41 to 2.57 and 1 at 2.88 Å) [HgCl₄, with angles of 89 to 135°; 1 more Cl at 3.24 Å]", "Cl1": "1 Hg at 2.36 Å and 4 Fr (2 at 3.81 and 2 at 4.09 Å)", "Cl2": "1 Hg at 2.36 Å and 2 Fr at 3.73 Å", "Cl3 and Cl4": "2 Hg (1 at 2.41 to 2.57 and 1 at 2.74 to 2.88 Å) (94 to 101° apart) and 2 Fr at 3.53 to 3.77 Å", "Cl5": "1 Hg at 2.42 Å and 3 Fr (1 at 3.49, 1 at 3.50 and 1 at 3.78 Å)"}, "shortest_distances_of_other_pairs_Å": {"Hg–Hg": 3.98}, "lowest_mixture_of_other_formulas": [{"formula": "FrHgCl3", "space_group": "P3_2", "share_of_atoms": 0.673, "formation_energy_eV_per_atom": -1.484, "structure_is_by_analogy": true}, {"formula": "FrHg5Cl11", "space_group": "C2/m", "share_of_atoms": 0.327, "formation_energy_eV_per_atom": -1.036, "structure_is_by_analogy": true}], "energy_above_that_mixture_meV_per_atom": 56}, "structure": {"cell": {"a": 6.029, "b": 20.405, "c": 6.668, "beta": 89.74}, "sites": [["Fr", "4b", 0, 0.1175, 0], ["Hg", "2a", 0.3279, 0, 0.5696], ["Hg", "4b", 0.5274, 0.1865, 0.5567], ["Cl", "2a", 0.5309, 0, 0.8716], ["Cl", "2a", 0.9694, 0, 0.4279], ["Cl", "4b", 0.4969, 0.096, 0.3252], ["Cl", "4b", 0.497, 0.3094, 0.4803], ["Cl", "4b", 0.5012, 0.1994, 0.917]], "relaxed_in": "r²SCAN+rVV10", "before_relaxation": {"source": "a guess, made by putting other elements into another crystal's structure, with its cell estimated from like compounds, by learned potentials and a fit to DFT's volumes", "space_group": "Cm", "cell": {"a": 6.536, "b": 20.482, "c": 7.427, "beta": 105.64}, "sites": [["Fr", "4b", 0, 0.143, 0], ["Hg", "2a", 0.0478, 0, 0.475], ["Hg", "4b", 0.3746, 0.1872, 0.5766], ["Cl", "2a", 0.1892, 0, 0.7985], ["Cl", "2a", 0.8225, 0, 0.1725], ["Cl", "4b", 0.3851, 0.089, 0.3935], ["Cl", "4b", 0.423, 0.3063, 0.4876], ["Cl", "4b", 0.4765, 0.1898, 0.9254]]}}, "notes_on_the_results": {"notes": ["DFT reaches this structure both by itself and after a learned potential has taken the relaxation's first steps. No distortion of lower symmetry was looked for, except any that an order of spins or orbitals brings, so the crystal may be unstable against one.", "The crystal's relaxation moved far from the starting structure.", "Through its 4 Cl, Hg1 shares corners with 2 Hg (Hg–Cl–Hg 101°). Through its 4 Cl, Hg2 shares corners with 3 Hg (Hg–Cl–Hg 94 to 101°). That count leaves out Fr.", "No moments survive from a start with parallel spins.", "The band gap is direct, at Γ."]}, "run_times": {"relaxation_and_ground_state": ["The learned potential PET-MAD, first guess at the structure, which DFT may not use (13 atoms): 21 s on 4 vCPUs (AMD EPYC).", "r²SCAN+rVV10 single point, 3 runs (13 atoms): from 90 s (15 k-points) to 5.2 min (24 k-points, spin-polarised) on 4 vCPUs (Intel Xeon), summing to 11 min.", "r²SCAN+rVV10 single point (13 atoms, 108 k-points): 54 s on 16 vCPUs (Intel Xeon).", "r²SCAN+rVV10 relaxation, 3 runs (13 atoms): from 36 s (15 k-points, 2 steps) to 3.6 min (24 k-points, 15 steps) on 16 vCPUs (Intel Xeon), summing to 7.5 min.", "r²SCAN+rVV10 relaxation (13 atoms, 12 k-points, 22 steps): 29 min on 4 vCPUs (Intel Xeon).", "r²SCAN+rVV10 single point with band energies (13 atoms, 24 k-points, bands at 80 k-points): 38 s on 16 vCPUs (Intel Xeon).", "r²SCAN+rVV10 single point with band energies (13 atoms, 24 k-points, bands at 5 k-points): 97 s on 4 vCPUs (Intel Xeon).", "r²SCAN+rVV10+SOC single point with band energies (13 atoms, 15 k-points, bands at 9 k-points): 2.0 min on 16 vCPUs (Intel Xeon).", "Together these used 5.8 vCPU-hours."]}}